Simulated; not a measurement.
{"material": "P4₁2₁2 Ti₅Si₄(101) on Fm-3m Li₃Sb(110)", "family": "metals on semiconductors and insulators", "design": {"substrate": "Li3Sb", "film": "Ti5Si4", "fit": 1}, "method": "One abrupt interface between two stoichiometric slabs in vacuum, at 0 K, with the film strained to the substrate. Indices are on the axes of each space group's standard setting. Each crystal was relaxed beforehand in r²SCAN+rVV10 in VASP. The learned potential PET-MAD ranked its faces and endings, and with D3 chose the arrangement, and but for magnetic metals and some other magnets set the film's thinning and inner displacements and each slab's far face, which DFT holds as they are. r²SCAN+rVV10 in our DFT code (PAW, 480 eV, dipole correction) relaxed up to 6 Å on each side of the interface, and the same atoms of each slab alone, for up to three pairs of endings. The values are those of the pair with the highest work of separation less the cost of its two cuts, which is the potential's less what the bare slabs gain in DFT. Band edges are those of the unstrained bulk crystals in HSE06, plus any spin–orbit shift from r²SCAN in VASP, lined up by the atoms' potentials in each slab's middle, and followed to the interface along any field there.", "check_against_measurements": {"summary": "The barriers were compared with published measurements on 249 pairs, whatever face was measured and with a pair's two barriers related by its measured gap, and were 0.45 eV off for electrons and 0.53 for holes (root mean square), with the largest misses on wide gaps. Their differences between two substrates under one metal beat predicting none, though for electrons only narrowly without the gaps of over 5 eV, but those between two metals on one substrate didn't: they were 0.44 eV off against 0.38, though 70% of those measured at 0.2 eV or more had the right sign. The works were compared with those of 62 pairs, mostly from liquid drops on ceramics or glass and then raised by 28% (the median by which the solid metals' calculated surface energies exceed their liquids' measured surface tensions), and were 0.76 J/m² too high on average, most of all on nitrides, SiC and diamond, and their differences were worse than predicting none (1.04 against 0.54 J/m²). The dipole is unchecked. Where two metals' barriers were calculated to differ by 0.65 eV or more, the measured difference was typically a third of that, so a ranking of metals is the calculation's, and may not hold in real contacts. The 25 electron barriers that were calculated at 0.6 eV or less, with 1.5 eV or more for holes, were 0.5 eV too low on average. About a fifth of the library was added after this comparison: most of its magnets, ordered alloys and semimetals, every crystal of over 24 atoms, and those with Pr, Nd or a noble gas. Eleven electron barriers with those metals, seven of them Cr's, were then 0.77 eV off, or 0.43 without Cr on BN, which was 2.2 eV too low. Three more were stopped unfinished.", "properties": {"electron barrier": {"bar": "missed, with an error in a change of substrate of 0.63 eV, against a bar of 0.40 and 1.31 for predicting no change", "least_change_taken_as_resolved": "0.65 eV"}, "hole barrier": {"bar": "missed, with an error in a change of substrate of 0.80 eV, against a bar of 0.40 and 1.71 for predicting no change", "least_change_taken_as_resolved": "0.8 eV"}}, "failed": {"a barrier's change between two metals on one substrate": "an error of 0.44 eV, against a bar of 0.40 and 0.38 for predicting no change", "work of separation": "an error in a change of 1.04 J/m², against a bar of 0.45 and 0.54 for predicting no change"}}, "known_limit": "Against measurements of liquid metals on crystals with a gap, this method's works of separation did worse than predicting no change. They are those of ideal, clean faces, and can be many times the measured ones, above all on diamond, SiC and nitrides. Our DFT code often warns that a k-mesh, which is shifted off Γ, lacks the crystal's symmetry. For 107 bulk crystals with that warning, the HSE06 gaps were within 0.1 eV of VASP's. Its effect on the slabs is untested.", "warnings": ["Only those faces of Ti₅Si₄ that have small cells were tried, so it may have one of lower energy.", "Nothing tests how far the two crystals would react in time, or whether this interface could be grown. Other faces, endings or oxygen contents can give very different values."], "caution": "Some of these results are doubtful; see the notes after them.", "substrate": {"formula": "Li3Sb", "space_group": "Fm-3m", "lattice_lengths_A": [6.526, 6.526, 6.526], "face": "(110)", "cells_in_the_ending": 1, "outer_planes_before_relaxing": "Li₃Sb, Li₃Sb at 2.3 Å", "on_the_relaxed_bare_face": "each element's outermost atom lies at a depth of 0.0 Å for Li and 0.1 Å for Sb", "hse06_gap_eV": 1.03, "r2scan_rvv10_gap_without_spin_orbit_coupling_eV": 1.08, "spin_orbit_coupling_included": true, "bare_ionisation_energy_eV": 4.39, "bare_electron_affinity_eV": 3.36}, "film": {"formula": "Ti5Si4", "space_group": "P4_12_12", "lattice_lengths_A": [6.679, 6.679, 12.144], "face": "(101)", "cells_in_the_ending": 1, "outer_planes_before_relaxing": "Si₂, TiSi at 0.4 Å, Ti₂Si at 0.9 Å, Ti₄ at 1.5 Å (the cut goes through a plane of Si₄, and leaves it partly filled, with Si₂)", "on_the_relaxed_bare_face": "each element's outermost atom lies at a depth of 0.0 Å for Si and 0.6 Å for Ti", "note": "The lattice lengths are the unstrained crystal's, and the bare levels the strained film's.", "bare_work_function_eV": 4.65}, "fit": "1 cell of Ti₅Si₄(101) on 3 of Li₃Sb(110), with [010] along [001], in 90.3 Å² and 192 atoms; the film is strained by −0.1% and −2.3% in the plane and +0.9% along its normal", "values": {"electron_barrier_eV": 0.25, "hole_barrier_eV": 0.78, "work_of_separation_J_per_m2": 1.57, "shortest_distance_across_A": 2.41, "interface_dipole_eV": 1.04}, "standard_errors": {}, "definitions": {"electron_barrier_eV": "The substrate's conduction edge less the Fermi level.", "hole_barrier_eV": "The Fermi level less the substrate's valence edge.", "work_of_separation_J_per_m2": "The energy to part the interface into two relaxed slabs, with the film still strained.", "shortest_distance_across_A": "The shortest distance between an atom of the substrate and one of the film.", "interface_dipole_eV": "How far joining raises the film's levels against the substrate's, from where a common vacuum level puts them."}, "search": ["the learned potential PET-MAD, with D3's dispersion, relaxed 30 placings of 3 pairs of endings, and has a work of separation of 1.81 J/m² for this one", "Li₃Sb ends, before relaxing and in one cell of its face, in Li₃Sb, Li₃Sb at 2.3 Å", "Ti₅Si₄ ends, before relaxing and in one cell of its face, in Si₂, TiSi at 0.4 Å, Ti₂Si at 0.9 Å, Ti₄ at 1.5 Å (the cut goes through a plane of Si₄, and leaves it partly filled, with Si₂)", "Ti₅Si₄ is chiral, and the search may have laid it in either hand"], "other_endings": ["in the same DFT with Ti₅Si₄ ending in TiSi, Si at 0.4 Å, Ti₂Si at 0.9 Å, Ti₄ at 1.4 Å (the cut goes through a plane of TiSi₄, and leaves it partly filled, with TiSi), which ranks 0.05 J/m² behind: electron barrier 0.49 eV, hole barrier 0.54 eV, dipole +0.63 eV and work of separation 1.57 J/m², with a bare work function of 4.48 eV for Ti₅Si₄ and Si–Li nearest across (its joined cell's furthest atom, of Li, moved 1.37 Å; less sure, for a rearranged joined cell)", "in the same DFT with Ti₅Si₄ ending in Si₃, TiSi at 0.5 Å, Ti₂Si at 1.0 Å, Ti₄ at 1.6 Å (the cut goes through a plane of Si₄, and leaves it partly filled, with Si₃), which ranks 0.08 J/m² behind: electron barrier 0.55 eV, hole barrier 0.48 eV, dipole +0.97 eV and work of separation 1.52 J/m², with a bare work function of 4.88 eV for Ti₅Si₄ and Si–Li nearest across (its joined cell's furthest atom, of Li, moved 1.76 Å; less sure, for a rearranged joined cell and a rearranged bare slab)"], "bonding": "shortest distance across 2.41 Å (Si–Li, the film's atom first); contacts within 1.17 times their covalent radii and 0.7 Å of both atoms' shortest: Si–Li 12.2 per nm² at 2.41–2.79 Å, Si–Sb 1.1 per nm² at 2.62 Å, Ti–Li 14.4 per nm² at 2.77–3.23 Å, Ti–Sb 7.7 per nm² at 2.85–3.29 Å", "structure": {"cell_A": [[0.0, 6.526, 0.0], [-13.843, 0.0, 0.0], [0.0, 0.0, 48.0]], "symbols": "Li Li Li Sb Li Li Li Sb Li Li Li Sb Li Li Li Sb Li Li Li Sb Li Li Li Sb Li Li Li Sb Li Li Li Sb Li Li Li Sb Li Li Li Sb Li Li Li Sb Li Li Li Sb Li Li Li Sb Li Li Li Sb Li Li Li Sb Li Li Li Sb Li Li Li Sb Li Li Li Sb Li Li Li Sb Li Li Li Sb Li Li Li Sb Li Li Li Sb Li Li Li Sb Li Li Li Sb Li Li Li Sb Li Li Li Sb Li Li Li Sb Li Li Li Sb Li Li Li Sb Li Li Li Sb Si Si Ti Si Ti Ti Si Ti Ti Ti Ti Ti Ti Si Si Si Ti Si Si Ti Si Si Si Ti Ti Ti Ti Ti Ti Si Ti Ti Si Ti Si Si Si Si Ti Si Ti Ti Si Ti Ti Ti Ti Ti Ti Si Si Si Ti Si Si Ti Si Si Si Ti Ti Ti Ti Ti Ti Si Ti Ti Si Ti Si Si", "substrate_atoms": 120, "positions_from_the_learned_potential_A": [[-6.91, 3.26, 7.46], [-9.22, 5.12, 7.13], [-9.22, 1.41, 7.13], [-6.92, 0.0, 7.19], [-9.23, 6.53, 9.47], [-6.92, 1.57, 9.49], [-6.92, 4.96, 9.49], [-9.23, 3.26, 9.36], [-6.92, 3.26, 11.75], [-9.23, 4.89, 11.75], [-9.23, 1.63, 11.75], [-6.92, 0.0, 11.75], [-9.23, 0.0, 14.06], [-6.92, 1.63, 14.06], [-6.92, 4.89, 14.06], [-9.23, 3.26, 14.06], [-6.92, 3.26, 16.37], [-9.23, 4.89, 16.37], [-9.23, 1.63, 16.37], [-6.92, 0.0, 16.37], [-9.23, 0.0, 18.67], [-6.92, 1.63, 18.67], [-6.92, 4.89, 18.67], [-9.23, 3.26, 18.67], [-6.92, 3.26, 20.98], [-9.23, 4.89, 20.98], [-9.23, 1.63, 20.98], [-6.92, 0.0, 20.98], [-9.23, 0.0, 23.29], [-6.92, 1.63, 23.29], [-6.92, 4.89, 23.29], [-9.23, 3.26, 23.29], [-7.13, 3.22, 25.47], [-9.29, 5.05, 25.52], [-9.24, 1.51, 25.77], [-6.91, 0.02, 25.83], [-8.61, 6.2, 28.54], [-7.1, 1.87, 28.19], [-6.45, 4.68, 28.0], [-9.13, 3.58, 27.82], [-2.3, 3.26, 7.46], [-4.61, 5.12, 7.13], [-4.61, 1.41, 7.13], [-2.3, 0.0, 7.19], [-4.62, 6.53, 9.47], [-2.31, 1.57, 9.49], [-2.31, 4.96, 9.49], [-4.61, 3.26, 9.36], [-2.31, 3.26, 11.75], [-4.61, 4.89, 11.75], [-4.61, 1.63, 11.75], [-2.31, 0.0, 11.75], [-4.61, 0.0, 14.06], [-2.31, 1.63, 14.06], [-2.31, 4.89, 14.06], [-4.61, 3.26, 14.06], [-2.31, 3.26, 16.37], [-4.61, 4.89, 16.37], [-4.61, 1.63, 16.37], [-2.31, 0.0, 16.37], [-4.61, 0.0, 18.67], [-2.31, 1.63, 18.67], [-2.31, 4.89, 18.67], [-4.61, 3.26, 18.67], [-2.31, 3.26, 20.98], [-4.61, 4.89, 20.98], [-4.61, 1.63, 20.98], [-2.31, 0.0, 20.98], [-4.61, 0.0, 23.29], [-2.31, 1.63, 23.29], [-2.31, 4.89, 23.29], [-4.61, 3.26, 23.29], [-2.31, 3.3, 25.28], [-4.69, 4.95, 25.53], [-4.61, 1.6, 25.86], [-2.29, 0.0, 25.46], [-4.96, 0.59, 28.95], [-2.12, 1.83, 27.66], [-2.99, 5.17, 27.59], [-4.24, 3.11, 28.56], [-11.53, 3.26, 7.46], [-13.84, 5.12, 7.13], [-13.84, 1.41, 7.13], [-11.53, 0.0, 7.19], [-0.0, 6.53, 9.47], [-11.53, 1.57, 9.49], [-11.54, 4.96, 9.49], [-13.84, 3.26, 9.36], [-11.54, 3.26, 11.75], [0.0, 4.89, 11.75], [0.0, 1.63, 11.75], [-11.54, 0.0, 11.75], [0.0, 0.0, 14.06], [-11.54, 1.63, 14.06], [-11.54, 4.89, 14.06], [0.0, 3.26, 14.06], [-11.54, 3.26, 16.37], [0.0, 4.89, 16.37], [0.0, 1.63, 16.37], [-11.54, 0.0, 16.37], [0.0, 0.0, 18.67], [-11.54, 1.63, 18.67], [-11.54, 4.89, 18.67], [0.0, 3.26, 18.67], [-11.54, 3.26, 20.98], [0.0, 4.89, 20.98], [0.0, 1.63, 20.98], [-11.54, 0.0, 20.98], [0.0, 0.0, 23.29], [-11.54, 1.63, 23.29], [-11.54, 4.89, 23.29], [0.0, 3.26, 23.29], [-11.48, 3.05, 25.59], [-13.77, 4.78, 25.5], [-13.83, 1.6, 25.46], [-11.59, 0.03, 25.48], [-0.35, 6.34, 27.46], [-11.53, 1.13, 28.03], [-11.37, 4.91, 27.57], [-13.55, 2.99, 27.86], [-10.28, 3.43, 40.82], [-0.02, 2.04, 40.87], [-11.55, 1.21, 40.35], [-3.12, 5.39, 40.31], [-12.62, 4.09, 40.18], [-0.88, 6.45, 39.76], [-6.23, 2.13, 39.88], [-8.81, 1.84, 39.5], [-4.06, 0.97, 39.18], [-1.86, 3.27, 39.59], [-6.83, 6.3, 39.26], [-9.71, 5.26, 38.86], [-4.91, 4.17, 39.05], [-7.45, 3.85, 38.76], [-10.94, 2.98, 38.59], [-12.37, 6.08, 38.6], [-13.29, 2.05, 38.25], [-0.25, 4.47, 38.1], [-1.86, 1.29, 37.9], [-2.62, 5.33, 37.69], [-3.54, 2.91, 37.48], [-5.04, 6.08, 37.38], [-8.43, 0.63, 37.4], [-10.98, 0.96, 37.14], [-6.19, 1.93, 37.09], [-9.03, 3.08, 36.83], [-0.21, 6.48, 36.6], [-11.92, 4.19, 36.53], [-7.21, 5.13, 36.58], [-9.74, 5.54, 36.19], [-1.23, 3.18, 36.02], [-3.44, 0.92, 35.94], [-12.9, 1.85, 35.61], [-4.38, 4.2, 35.44], [-2.1, 5.5, 35.18], [-5.7, 6.52, 35.12], [-7.01, 3.27, 35.05], [-10.62, 2.23, 34.99], [-8.33, 0.94, 34.73], [-13.66, 5.12, 34.55], [-9.28, 4.17, 34.22], [-11.48, 6.44, 34.13], [-2.97, 2.28, 33.97], [-5.51, 1.88, 33.6], [-0.79, 0.94, 33.64], [-12.48, 3.22, 33.58], [-3.69, 6.34, 33.35], [-6.53, 5.21, 33.07], [-1.76, 4.24, 33.04], [-4.29, 3.89, 32.76], [-7.69, 2.85, 32.78], [-9.17, 6.14, 32.67], [-10.09, 2.06, 32.41], [-10.85, 4.52, 32.24], [-12.47, 1.21, 32.06], [-13.27, 5.32, 31.93], [-0.35, 2.83, 31.66], [-1.79, 6.25, 31.59], [-5.26, 0.59, 31.49], [-7.77, 0.94, 31.19], [-3.04, 2.0, 31.28], [-5.89, 3.04, 30.89], [-10.86, 6.47, 30.64], [-8.66, 4.17, 30.87], [-3.94, 5.09, 30.63], [-6.52, 5.46, 30.37], [-11.89, 3.2, 30.35], [-0.15, 1.01, 29.97], [-9.6, 1.91, 29.75], [-1.21, 4.35, 29.88], [-12.79, 5.46, 29.44], [-2.41, 0.13, 29.39]], "relaxed_positions_A": [[-6.91, 3.26, 7.46], [-9.22, 5.12, 7.13], [-9.22, 1.41, 7.13], [-6.92, 0.0, 7.19], [-9.23, 6.53, 9.47], [-6.92, 1.57, 9.49], [-6.92, 4.96, 9.49], [-9.23, 3.26, 9.36], [-6.92, 3.26, 11.75], [-9.23, 4.89, 11.75], [-9.23, 1.63, 11.75], [-6.92, 0.0, 11.75], [-9.23, 0.0, 14.06], [-6.92, 1.63, 14.06], [-6.92, 4.89, 14.06], [-9.23, 3.26, 14.06], [-6.92, 3.26, 16.37], [-9.23, 4.89, 16.37], [-9.23, 1.63, 16.37], [-6.92, 0.0, 16.37], [-9.23, 0.0, 18.67], [-6.92, 1.63, 18.67], [-6.92, 4.89, 18.67], [-9.23, 3.26, 18.67], [-6.92, 3.26, 20.98], [-9.23, 4.89, 20.98], [-9.23, 1.63, 20.98], [-6.92, 0.0, 20.98], [-9.23, 0.0, 23.29], [-6.92, 1.63, 23.29], [-6.92, 4.89, 23.29], [-9.23, 3.26, 23.29], [-7.11, 3.22, 25.53], [-9.28, 5.05, 25.54], [-9.22, 1.5, 25.78], [-6.91, 0.01, 25.76], [-8.64, 6.19, 28.61], [-7.12, 1.91, 28.28], [-6.5, 4.73, 28.0], [-9.16, 3.56, 27.81], [-2.3, 3.26, 7.46], [-4.61, 5.12, 7.13], [-4.61, 1.41, 7.13], [-2.3, 0.0, 7.19], [-4.62, 6.53, 9.47], [-2.31, 1.57, 9.49], [-2.31, 4.96, 9.49], [-4.61, 3.26, 9.36], [-2.31, 3.26, 11.75], [-4.61, 4.89, 11.75], [-4.61, 1.63, 11.75], [-2.31, 0.0, 11.75], [-4.61, 0.0, 14.06], [-2.31, 1.63, 14.06], [-2.31, 4.89, 14.06], [-4.61, 3.26, 14.06], [-2.31, 3.26, 16.37], [-4.61, 4.89, 16.37], [-4.61, 1.63, 16.37], [-2.31, 0.0, 16.37], [-4.61, 0.0, 18.67], [-2.31, 1.63, 18.67], [-2.31, 4.89, 18.67], [-4.61, 3.26, 18.67], [-2.31, 3.26, 20.98], [-4.61, 4.89, 20.98], [-4.61, 1.63, 20.98], [-2.31, 0.0, 20.98], [-4.61, 0.0, 23.29], [-2.31, 1.63, 23.29], [-2.31, 4.89, 23.29], [-4.61, 3.26, 23.29], [-2.27, 3.33, 25.38], [-4.68, 4.94, 25.56], [-4.6, 1.56, 25.91], [-2.28, -0.02, 25.46], [-4.95, 0.61, 29.03], [-2.17, 1.81, 27.72], [-2.94, 5.14, 27.63], [-4.33, 3.12, 28.51], [-11.53, 3.26, 7.46], [-13.84, 5.12, 7.13], [-13.84, 1.41, 7.13], [-11.53, 0.0, 7.19], [-0.0, 6.53, 9.47], [-11.53, 1.57, 9.49], [-11.54, 4.96, 9.49], [-13.84, 3.26, 9.36], [-11.54, 3.26, 11.75], [0.0, 4.89, 11.75], [0.0, 1.63, 11.75], [-11.54, 0.0, 11.75], [0.0, 0.0, 14.06], [-11.54, 1.63, 14.06], [-11.54, 4.89, 14.06], [0.0, 3.26, 14.06], [-11.54, 3.26, 16.37], [0.0, 4.89, 16.37], [0.0, 1.63, 16.37], [-11.54, 0.0, 16.37], [0.0, 0.0, 18.67], [-11.54, 1.63, 18.67], [-11.54, 4.89, 18.67], [0.0, 3.26, 18.67], [-11.54, 3.26, 20.98], [0.0, 4.89, 20.98], [0.0, 1.63, 20.98], [-11.54, 0.0, 20.98], [0.0, 0.0, 23.29], [-11.54, 1.63, 23.29], [-11.54, 4.89, 23.29], [0.0, 3.26, 23.29], [-11.45, 3.05, 25.66], [-13.73, 4.8, 25.5], [-13.82, 1.59, 25.49], [-11.56, 0.03, 25.46], [-0.4, 6.31, 27.54], [-11.55, 1.16, 28.07], [-11.37, 4.92, 27.59], [-13.6, 3.01, 27.87], [-10.3, 3.43, 40.89], [-0.04, 2.03, 40.94], [-11.57, 1.21, 40.42], [-3.14, 5.39, 40.38], [-12.64, 4.08, 40.25], [-0.89, 6.45, 39.83], [-6.24, 2.13, 39.95], [-8.83, 1.84, 39.57], [-4.07, 0.97, 39.25], [-1.87, 3.27, 39.66], [-6.84, 6.3, 39.33], [-9.73, 5.25, 38.93], [-4.92, 4.17, 39.12], [-7.46, 3.85, 38.83], [-10.95, 2.97, 38.66], [-12.38, 6.08, 38.67], [-13.3, 2.05, 38.32], [-0.27, 4.47, 38.17], [-1.87, 1.29, 37.97], [-2.63, 5.33, 37.76], [-3.55, 2.9, 37.55], [-5.05, 6.08, 37.45], [-8.44, 0.62, 37.47], [-10.99, 0.95, 37.2], [-6.2, 1.93, 37.16], [-9.04, 3.07, 36.9], [-0.22, 6.48, 36.67], [-11.94, 4.19, 36.6], [-7.23, 5.13, 36.65], [-9.76, 5.54, 36.26], [-1.24, 3.18, 36.09], [-3.45, 0.92, 36.01], [-12.91, 1.85, 35.68], [-4.39, 4.2, 35.5], [-2.11, 5.5, 35.25], [-5.72, 6.52, 35.19], [-7.02, 3.26, 35.12], [-10.63, 2.23, 35.05], [-8.34, 0.93, 34.8], [-13.66, 5.12, 34.61], [-9.3, 4.17, 34.26], [-11.48, 6.45, 34.18], [-2.97, 2.29, 34.02], [-5.51, 1.88, 33.68], [-0.79, 0.95, 33.69], [-12.48, 3.22, 33.63], [-3.7, 6.34, 33.41], [-6.55, 5.22, 33.13], [-1.77, 4.26, 33.09], [-4.31, 3.89, 32.82], [-7.68, 2.85, 32.86], [-9.18, 6.15, 32.74], [-10.1, 2.07, 32.47], [-10.86, 4.54, 32.29], [-12.49, 1.22, 32.11], [-13.29, 5.31, 31.99], [-0.37, 2.82, 31.72], [-1.8, 6.26, 31.64], [-5.26, 0.59, 31.54], [-7.76, 0.94, 31.26], [-3.04, 2.0, 31.32], [-5.91, 3.03, 30.93], [-10.86, 6.5, 30.7], [-8.65, 4.19, 30.95], [-3.92, 5.08, 30.69], [-6.52, 5.45, 30.41], [-11.89, 3.21, 30.39], [-0.15, 1.01, 30.01], [-9.57, 1.93, 29.82], [-1.18, 4.38, 29.93], [-12.76, 5.48, 29.49], [-2.42, 0.12, 29.44]], "largest_force_eV_per_A": 0.024}, "notes_on_the_results": {"warnings": ["The joined cell has rearranged, moving an atom of Li in Li₃Sb by 1.3 Å, and another search could end elsewhere."]}, "run_times": ["structure search with the learned potential PET-MAD and D3 (192 atoms): 377 s on 16 vCPUs (AMD EPYC).", "r²SCAN+rVV10 potentials and edges of a bulk crystal in our DFT code (4 atoms): 6 s on 16 vCPUs (AMD EPYC).", "HSE06 band edges of a bulk crystal in our DFT code (4 atoms): 6 s on 16 vCPUs (AMD EPYC).", "r²SCAN+rVV10 relaxation of a slab in our DFT code, 7 runs (72 to 192 atoms): 86 to 1,186 s each on 16 vCPUs (AMD EPYC, Intel Xeon).", "r²SCAN+rVV10 single point of a slab in our DFT code, 7 runs (72 to 192 atoms): 58 to 678 s each on 16 vCPUs (Intel Xeon)."]}